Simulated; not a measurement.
{"series": "Adsorption of HF on amorphous Al₂O₃", "what_changes": "how the surface is ended", "about": "These values are gathered from the members' own records, and the series may have further members that aren't given here. A pair of members is compared in the methods that have both. The methods disagree on it if two put it in opposite orders, each by more than any stated margin, and it's otherwise too close to tell if one is within that margin. Signs are counted likewise. A percentage is null where the mean size is within the margin. Agreement between methods doesn't show that they're right.", "quantities": [{"quantity": "adsorption energy, in eV", "methods_and_checks": ["Plane-wave PAW DFT, with one adsorbate in a periodic slab's cell. A learned potential proposed the poses, r²SCAN+rVV10 relaxed the best, and the other functionals took its lowest structure, which they relaxed again on metals and left as it was elsewhere, so another form may be lower in them. Each value is for the lowest structure found in which the adsorbate stays whole, counted from the clean slab and the free adsorbate, and is negative for binding. A member that reacted in every start, or in effect in its lowest structure, is missing. Reactions weren't searched for and no barrier was calculated, so a member with no remark on a lower product may be only metastable too. Members can also differ in their cell, as each one's coverage shows, and unlike surfaces in their slab's thickness and in how fully they're ended."], "members": [{"member": "bare amorphous Al₂O₃", "note": "0.9 per nm²; F bonded to the surface's Al at 2.06 Å, hydrogen-bonded, reaching below the outermost atoms; the search also met a lower product of a reaction, at -2.64 eV in r²SCAN+rVV10; its class is unchecked against measurements. ", "rev-vdW-DF2": -0.9, "RPBE-D3": -0.79, "HSE06-D3": -0.84, "ωB97M-V": -0.92}, {"member": "amorphous Al₂O₃ with 7.2 F per nm²", "note": "0.9 per nm²; F bonded to the surface's Al at 1.91 Å, hydrogen-bonded, with 1 Al–F bond of the slab opened; counted from a metastable form of the clean slab; the search also met a lower product of a reaction, at -1.89 eV in r²SCAN+rVV10; its class is unchecked against measurements", "rev-vdW-DF2": -0.91, "RPBE-D3": -0.79, "HSE06-D3": -0.89, "ωB97M-V": -0.9}, {"member": "amorphous Al₂O₃ with 7.2 OH per nm²", "note": "0.9 per nm²; hydrogen-bonded; counted from a metastable form of the clean slab; the search also met a lower product of a reaction, at -1.10 eV in r²SCAN+rVV10; its class is unchecked against measurements", "r²SCAN+rVV10": -0.94, "rev-vdW-DF2": -0.89, "RPBE-D3": -0.82, "HSE06-D3": -0.86, "ωB97M-V": -0.8}]}]}